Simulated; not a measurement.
{"series": "Wet etching by OH⁻, with 3 further water molecules: Rings of O and Si(OH)₂", "what_changes": "the ring's size", "about": "These values are gathered from the members' own records, and the series may have further members that aren't given here. A pair of members is compared in the methods that have both. The methods disagree on it if two put it in opposite orders, each by more than any stated margin, and it's otherwise too close to tell if one is within that margin. Signs are counted likewise. A percentage is null where the mean size is within the margin. Agreement between methods doesn't show that they're right.", "quantities": [{"quantity": "the free-energy barrier at 25 °C, in kJ/mol, as the largest rise from the separate reactants, their complex or an intermediate", "methods_and_checks": ["Each cluster is a free molecule, whose name gives the bond that breaks after a dash, or as atoms 1 and 2 of its SMILES, and one step's rate isn't a film's etch rate. The functionals' values are def2-TZVPD single points by PySCF 2.15.1, in SMD water unless another continuum is named, on B3LYP-D4's structures, which a learned potential proposed, and with B3LYP-D4's vibrations. Any CCSD(T) is Psi4 1.11's DLPNO, with MP2's correction to the basis limit and ωB97M-V's solvation. The separate reactants are the cluster alone, and the etchant with its waters, each at 1 mol/L but for water, which is pure. Every method's barrier is along the path whose top is the lowest found by ωB97M-V, though it may start from a minimum beside that path, and every method's highest free energy is on that same path, which needn't be the lowest by the other methods. These calculations missed their check against measurements. ωB97M-V's barriers are 13 kJ/mol (17%) off on average for molecules in water, and order 49 of 53 clearly different pairs rightly, but its differences are about as far off as the measured ones are large. Against films' etch rates it's 27 kJ/mol (30%) off for Si, Ge and their compounds, and 44 (54%) too low for metals' oxides. It orders only 24 of 35 clear pairs of films rightly, and wrongly makes nitride faster than silica in dilute HF, and Ge slower than Si in H₂O₂.", "Water's own path also runs in such a bath, so a barrier above water's doesn't mean that this etchant slows the step."], "members": [{"member": "Si(OH)₂–O in the ring Si(OH)₂O(Si(OH)₂O)", "note": "Associative.", "ωB97M-V": 44.2, "PBE0-D3(BJ)": 40.8, "r²SCAN-D4": 35.8, "LC-ωPBE-D3(BJ)": 39.1, "CCSD(T)": 49.1, "ωB97M-V in C-PCM": 40.7}, {"member": "Si(OH)₂–O in the ring Si(OH)₂O(Si(OH)₂O)₂", "note": "Associative.", "ωB97M-V": 57.2, "PBE0-D3(BJ)": 58.8, "r²SCAN-D4": 51.5, "LC-ωPBE-D3(BJ)": 53.8, "ωB97M-V in C-PCM": 61.2}, {"member": "Si(OH)₂–O in the ring Si(OH)₂O(Si(OH)₂O)₃", "note": "Associative.", "ωB97M-V": 51.1, "PBE0-D3(BJ)": 60.1, "r²SCAN-D4": 56.0, "LC-ωPBE-D3(BJ)": 56.4, "ωB97M-V in C-PCM": 48.7}], "agreement": {"margin": 4.0, "all methods": {"on_each_member's_sign": {"agree": 3, "disagree": 0}, "on_each_pair's_order": {"agree": 2, "disagree": 1}}, "PBE0-D3(BJ) against ωB97M-V": {"on_each_member's_sign": {"agree": 3, "disagree": 0}, "on_each_pair's_order": {"agree": 2, "disagree": 0, "too_close_to_tell": 1}, "mean_difference": 2.4, "mean_absolute_difference_as_percent_of_the_mean_size": 9.2, "mean_absolute_difference_in_changes_between_members_as_percent_of_their_mean_size": 95.4}, "r²SCAN-D4 against ωB97M-V": {"on_each_member's_sign": {"agree": 3, "disagree": 0}, "on_each_pair's_order": {"agree": 2, "disagree": 1}, "mean_difference": -3.07, "mean_absolute_difference_as_percent_of_the_mean_size": 12.5, "mean_absolute_difference_in_changes_between_members_as_percent_of_their_mean_size": 102.3}, "LC-ωPBE-D3(BJ) against ωB97M-V": {"on_each_member's_sign": {"agree": 3, "disagree": 0}, "on_each_pair's_order": {"agree": 2, "disagree": 0, "too_close_to_tell": 1}, "mean_difference": -1.07, "mean_absolute_difference_as_percent_of_the_mean_size": 9.0, "mean_absolute_difference_in_changes_between_members_as_percent_of_their_mean_size": 80.0}, "ωB97M-V in C-PCM against ωB97M-V": {"on_each_member's_sign": {"agree": 3, "disagree": 0}, "on_each_pair's_order": {"agree": 3, "disagree": 0}, "mean_difference": -0.633, "mean_absolute_difference_as_percent_of_the_mean_size": 6.5, "mean_absolute_difference_in_changes_between_members_as_percent_of_their_mean_size": 57.7}}}, {"quantity": "the path's highest free energy above the separate reactants at 25 °C, in kJ/mol", "methods_and_checks": ["Each cluster is a free molecule, whose name gives the bond that breaks after a dash, or as atoms 1 and 2 of its SMILES, and one step's rate isn't a film's etch rate. The functionals' values are def2-TZVPD single points by PySCF 2.15.1, in SMD water unless another continuum is named, on B3LYP-D4's structures, which a learned potential proposed, and with B3LYP-D4's vibrations. Any CCSD(T) is Psi4 1.11's DLPNO, with MP2's correction to the basis limit and ωB97M-V's solvation. The separate reactants are the cluster alone, and the etchant with its waters, each at 1 mol/L but for water, which is pure. Every method's barrier is along the path whose top is the lowest found by ωB97M-V, though it may start from a minimum beside that path, and every method's highest free energy is on that same path, which needn't be the lowest by the other methods. These calculations missed their check against measurements. ωB97M-V's barriers are 13 kJ/mol (17%) off on average for molecules in water, and order 49 of 53 clearly different pairs rightly, but its differences are about as far off as the measured ones are large. Against films' etch rates it's 27 kJ/mol (30%) off for Si, Ge and their compounds, and 44 (54%) too low for metals' oxides. It orders only 24 of 35 clear pairs of films rightly, and wrongly makes nitride faster than silica in dilute HF, and Ge slower than Si in H₂O₂.", "Water's own path also runs in such a bath, so a barrier above water's doesn't mean that this etchant slows the step."], "members": [{"member": "Si(OH)₂–O in the ring Si(OH)₂O(Si(OH)₂O)", "ωB97M-V": 4.5, "PBE0-D3(BJ)": 2.2, "r²SCAN-D4": -7.1, "LC-ωPBE-D3(BJ)": 6.7, "CCSD(T)": 10.3, "ωB97M-V in C-PCM": -0.4}, {"member": "Si(OH)₂–O in the ring Si(OH)₂O(Si(OH)₂O)₂", "ωB97M-V": 20.9, "PBE0-D3(BJ)": 16.7, "r²SCAN-D4": 6.5, "LC-ωPBE-D3(BJ)": 22.3, "ωB97M-V in C-PCM": 18.4}, {"member": "Si(OH)₂–O in the ring Si(OH)₂O(Si(OH)₂O)₃", "ωB97M-V": 0.6, "PBE0-D3(BJ)": 4.3, "r²SCAN-D4": -2.9, "LC-ωPBE-D3(BJ)": 9.6, "ωB97M-V in C-PCM": -9.0}], "agreement": {"margin": 4.0, "all methods": {"on_each_member's_sign": {"agree": 1, "disagree": 2}, "on_each_pair's_order": {"agree": 2, "disagree": 1}}, "PBE0-D3(BJ) against ωB97M-V": {"on_each_member's_sign": {"agree": 1, "disagree": 0, "too_close_to_tell": 2}, "on_each_pair's_order": {"agree": 2, "disagree": 0, "too_close_to_tell": 1}, "mean_difference": -0.933, "mean_absolute_difference_as_percent_of_the_mean_size": 39.2, "mean_absolute_difference_in_changes_between_members_as_percent_of_their_mean_size": 38.9}, "r²SCAN-D4 against ωB97M-V": {"on_each_member's_sign": {"agree": 1, "disagree": 1, "too_close_to_tell": 1}, "on_each_pair's_order": {"agree": 2, "disagree": 0, "too_close_to_tell": 1}, "mean_difference": -9.83, "mean_absolute_difference_as_percent_of_the_mean_size": 113.5, "mean_absolute_difference_in_changes_between_members_as_percent_of_their_mean_size": 53.7}, "LC-ωPBE-D3(BJ) against ωB97M-V": {"on_each_member's_sign": {"agree": 2, "disagree": 0, "too_close_to_tell": 1}, "on_each_pair's_order": {"agree": 2, "disagree": 0, "too_close_to_tell": 1}, "mean_difference": 4.2, "mean_absolute_difference_as_percent_of_the_mean_size": 48.5, "mean_absolute_difference_in_changes_between_members_as_percent_of_their_mean_size": 37.4}, "ωB97M-V in C-PCM against ωB97M-V": {"on_each_member's_sign": {"agree": 1, "disagree": 0, "too_close_to_tell": 2}, "on_each_pair's_order": {"agree": 2, "disagree": 0, "too_close_to_tell": 1}, "mean_difference": -5.67, "mean_absolute_difference_as_percent_of_the_mean_size": 65.4, "mean_absolute_difference_in_changes_between_members_as_percent_of_their_mean_size": 35.0}}}]}